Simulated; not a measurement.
{"material": "P6/mmm YCu₅(10-10) on Pnma Cs₂S(101)", "family": "metals on semiconductors and insulators", "design": {"substrate": "Cs2S", "film": "YCu5", "fit": 1}, "method": "One abrupt interface between two stoichiometric slabs in vacuum, at 0 K, with the film strained to the substrate. Each crystal was relaxed beforehand in r²SCAN+rVV10 in VASP. The learned potential PET-MAD ranked its faces and endings, and with D3 chose the arrangement, and but for a ferromagnet set the film's thinning and inner displacements and each slab's far face, which DFT holds as they are. r²SCAN+rVV10 in our DFT code (PAW, 480 eV, dipole correction) relaxed up to 6 Å on each side of the interface, and the same atoms of each slab alone, for up to three pairs of endings. The values are those of the pair with the highest work of separation less what its two cuts cost in the potential. Band edges are those of the unstrained bulk crystals in HSE06, plus any spin–orbit shift from r²SCAN in VASP, lined up by the atoms' potentials in each slab's middle, and followed to the interface along any field there.", "check_against_measurements": {"summary": "The barriers were compared with published measurements on 249 pairs, whatever face was measured and with a pair's two barriers related by its measured gap, and were 0.45 eV off for electrons and 0.53 for holes (root mean square), with the largest misses on wide gaps. Their differences between two substrates under one metal beat predicting none, though for electrons only narrowly without the gaps of over 5 eV, but those between two metals on one substrate didn't: they were 0.44 eV off against 0.38, though 70% of those measured at 0.2 eV or more had the right sign. The works were compared with those of 62 pairs, mostly from liquid drops on ceramics or glass and then raised by 28% (the median by which the solid metals' calculated surface energies exceed their liquids' measured surface tensions), and were 0.76 J/m² too high on average, most of all on nitrides, SiC and diamond, and their differences were worse than predicting none (1.04 against 0.54 J/m²). The dipole is unchecked. Where two metals' barriers were calculated to differ by 0.65 eV or more, the measured difference was typically a third of that, so a ranking of metals is the calculation's, and may not hold in real contacts. The 25 electron barriers that were calculated at 0.6 eV or less, with 1.5 eV or more for holes, were 0.5 eV too low on average. About a fifth of the library was added after this comparison: most of its magnets, ordered alloys and semimetals, every crystal of over 24 atoms, and those with Pr, Nd or a noble gas. Eleven electron barriers with those metals, seven of them Cr's, were then 0.77 eV off, or 0.43 without Cr on BN, which was 2.2 eV too low. Three more were stopped unfinished.", "properties": {"electron barrier": {"bar": "missed, with an error in a change of substrate of 0.63 eV, against a bar of 0.40 and 1.31 for predicting no change", "least_change_taken_as_resolved": "0.65 eV"}, "hole barrier": {"bar": "missed, with an error in a change of substrate of 0.80 eV, against a bar of 0.40 and 1.71 for predicting no change", "least_change_taken_as_resolved": "0.8 eV"}}, "failed": {"a barrier's change between two metals on one substrate": "an error of 0.44 eV, against a bar of 0.40 and 0.38 for predicting no change", "work of separation": "an error in a change of 1.04 J/m², against a bar of 0.45 and 0.54 for predicting no change"}}, "known_limit": "Against measurements of liquid metals on crystals with a gap, this method's works of separation did worse than predicting no change. They are those of ideal, clean faces, and can be many times the measured ones, above all on diamond, SiC and nitrides. Where a line on other endings gives only their values, their warnings weren't printed. Such an ending may have a field, charge in its bands, next to no gap or rearranged atoms, as about half of those in a test of junctions did.", "warnings": ["Nothing tests whether the two crystals would react, or whether this interface could be grown. Other faces, endings or oxygen contents can give very different values."], "caution": "Some of these results are doubtful; see the notes after them.", "substrate": {"formula": "Cs2S", "space_group": "Pnma", "lattice_lengths_A": [8.469, 5.354, 10.415], "face": "(101)", "cells_in_the_ending": 1, "outer_planes_before_relaxing": "Cs, S at 1.5 Å, Cs at 1.9 Å, Cs at 2.5 Å", "hse06_gap_eV": 3.22, "spin_orbit_coupling_included": true, "bare_ionisation_energy_eV": 2.81, "bare_electron_affinity_eV": -0.4}, "film": {"formula": "YCu5", "space_group": "P6/mmm", "lattice_lengths_A": [4.995, 4.995, 4.01], "face": "(10-10)", "cells_in_the_ending": 1, "outer_planes_before_relaxing": "Cu, Cu₂ at 0.7 Å, Cu at 1.4 Å, YCu at 2.9 Å", "bare_work_function_eV": 4.36}, "fit": "7 cells of YCu₅(10-10) on 2 of Cs₂S(101), with [2-423] along [010], in 143.7 Å² and 198 atoms; the film is strained by +3.1% and −0.6% in the plane and −0.9% along its normal", "values": {"electron_barrier_eV": 1.71, "hole_barrier_eV": 1.51, "work_of_separation_J_per_m2": 0.76, "shortest_distance_across_A": 2.22, "interface_dipole_eV": 3.05}, "standard_errors": {}, "definitions": {"electron_barrier_eV": "The substrate's conduction edge less the Fermi level.", "hole_barrier_eV": "The Fermi level less the substrate's valence edge.", "work_of_separation_J_per_m2": "The energy to part the interface into two relaxed slabs, with the film still strained.", "shortest_distance_across_A": "The shortest distance between an atom of the substrate and one of the film.", "interface_dipole_eV": "How far joining raises the film's levels against the substrate's, from where a common vacuum level puts them."}, "search": ["the learned potential PET-MAD, with D3's dispersion, relaxed 32 placings of 4 pairs of endings, and has a work of separation of 0.85 J/m² for this one", "Cs₂S ends, before relaxing and in one cell of its face, in Cs, S at 1.5 Å, Cs at 1.9 Å, Cs at 2.5 Å", "YCu₅ ends, before relaxing and in one cell of its face, in Cu, Cu₂ at 0.7 Å, Cu at 1.4 Å, YCu at 2.9 Å"], "other_endings": ["in the same DFT with YCu₅ ending in YCu, Cu at 1.4 Å, Cu₂ at 2.2 Å, Cu at 2.9 Å, which ranks 0.12 J/m² behind: electron barrier 1.06 eV, hole barrier 2.16 eV, dipole +2.74 eV and work of separation 0.63 J/m²"], "bonding": "shortest distance across 2.22 Å (Cu–S, the film's atom first); contacts within 1.17 times their covalent radii and 0.7 Å of both atoms' shortest: Cu–S 3.5 per nm² at 2.22–2.48 Å, Cu–Cs 18.1 per nm² at 3.18–4.32 Å", "structure": {"cell_A": [[10.708, 0.0, 0.0], [0.0, 13.424, 0.0], [0.0, 0.0, 46.08]], "symbols": "Cs S Cs Cs Cs S S Cs Cs Cs S Cs Cs S Cs Cs Cs S S Cs Cs Cs S Cs Cs S Cs Cs Cs S S Cs Cs Cs S Cs Cs S Cs Cs Cs S S Cs Cs Cs S Cs Cs S Cs Cs Cs S S Cs Cs Cs S Cs Cs S Cs Cs Cs S S Cs Cs Cs S Cs Y Cu Cu Cu Cu Cu Y Cu Cu Cu Cu Cu Y Cu Cu Cu Cu Cu Y Cu Cu Cu Cu Cu Y Cu Cu Cu Cu Cu Y Cu Cu Cu Cu Cu Y Cu Cu Cu Cu Cu Y Cu Cu Cu Cu Cu Y Cu Cu Cu Cu Cu Y Cu Cu Cu Cu Cu Y Cu Cu Cu Cu Cu Y Cu Cu Cu Cu Cu Y Cu Cu Cu Cu Cu Y Cu Cu Cu Cu Cu Y Cu Cu Cu Cu Cu Y Cu Cu Cu Cu Cu Y Cu Cu Cu Cu Cu Y Cu Cu Cu Cu Cu Y Cu Cu Cu Cu Cu Y Cu Cu Cu Cu Cu Y Cu Cu Cu Cu Cu", "substrate_atoms": 72, "positions_from_the_learned_potential_A": [[4.01, 7.97, 6.85], [4.01, 10.86, 8.37], [1.34, 12.86, 8.23], [4.01, 2.94, 9.19], [1.34, 8.98, 9.64], [4.02, 6.25, 9.57], [1.33, 1.76, 11.15], [4.02, 12.29, 11.44], [1.34, 5.29, 11.59], [4.02, 8.24, 12.32], [1.34, 10.29, 12.78], [4.02, 2.68, 13.25], [1.34, 13.35, 14.24], [4.02, 5.74, 14.71], [1.34, 7.81, 15.2], [4.02, 10.78, 15.71], [1.34, 3.79, 16.05], [4.02, 0.83, 16.17], [1.34, 9.86, 17.89], [4.02, 6.9, 18.01], [1.34, 13.33, 18.35], [4.02, 2.88, 18.86], [1.34, 4.95, 19.35], [4.02, 10.76, 19.82], [1.34, 8.0, 20.81], [3.81, 0.32, 21.3], [1.14, 2.27, 21.91], [4.21, 5.55, 22.0], [0.97, 11.86, 22.59], [4.05, 8.96, 22.88], [1.91, 4.66, 24.01], [3.46, 1.66, 25.23], [1.34, 7.73, 25.11], [3.2, 11.09, 25.6], [0.61, 0.0, 25.6], [10.24, 3.95, 25.94], [9.36, 7.97, 6.85], [9.37, 10.86, 8.37], [6.69, 12.86, 8.23], [9.36, 2.94, 9.19], [6.69, 8.98, 9.64], [9.37, 6.25, 9.57], [6.69, 1.76, 11.15], [9.37, 12.29, 11.44], [6.69, 5.29, 11.59], [9.37, 8.24, 12.32], [6.69, 10.29, 12.78], [9.37, 2.68, 13.25], [6.69, 13.35, 14.24], [9.37, 5.74, 14.71], [6.69, 7.81, 15.2], [9.37, 10.78, 15.71], [6.69, 3.79, 16.05], [9.37, 0.83, 16.17], [6.69, 9.86, 17.89], [9.37, 6.9, 18.01], [6.69, 13.33, 18.35], [9.37, 2.88, 18.86], [6.69, 4.95, 19.35], [9.37, 10.76, 19.82], [6.69, 8.0, 20.81], [9.01, 0.31, 21.27], [6.49, 2.46, 21.69], [9.6, 5.5, 22.13], [6.22, 11.75, 22.79], [9.38, 9.0, 22.82], [7.29, 4.45, 24.19], [8.26, 1.24, 24.8], [7.1, 7.76, 25.12], [8.94, 11.07, 25.62], [5.99, 12.9, 26.69], [4.64, 5.13, 25.85], [2.15, 3.38, 39.23], [0.62, 6.26, 39.23], [10.57, 4.34, 37.88], [1.77, 5.78, 37.17], [4.05, 4.83, 37.18], [2.15, 3.39, 36.46], [10.57, 4.35, 35.04], [2.92, 5.3, 35.04], [2.15, 3.38, 33.64], [4.06, 4.82, 32.93], [1.77, 5.78, 32.93], [4.46, 2.42, 32.22], [2.14, 3.36, 30.85], [0.6, 6.29, 30.81], [10.53, 4.34, 29.34], [1.75, 5.77, 28.74], [3.96, 4.87, 28.91], [2.16, 3.38, 28.2], [3.68, 7.22, 39.23], [2.15, 10.1, 39.23], [1.39, 8.18, 37.88], [3.3, 9.62, 37.17], [5.58, 8.66, 37.18], [3.68, 7.22, 36.46], [1.39, 8.19, 35.04], [4.45, 9.14, 35.04], [3.68, 7.22, 33.64], [5.59, 8.66, 32.93], [3.3, 9.62, 32.93], [5.97, 6.27, 32.24], [3.68, 7.23, 30.84], [2.15, 10.08, 30.81], [1.4, 8.2, 29.19], [3.39, 9.65, 28.77], [5.58, 8.68, 28.7], [3.63, 7.27, 28.17], [8.27, 5.3, 39.23], [6.74, 8.18, 39.23], [5.98, 6.26, 37.88], [7.89, 7.7, 37.17], [10.17, 6.75, 37.18], [8.27, 5.3, 36.46], [5.98, 6.27, 35.04], [9.04, 7.22, 35.04], [8.27, 5.3, 33.64], [10.18, 6.74, 32.93], [7.89, 7.7, 32.93], [10.55, 4.36, 32.22], [8.25, 5.34, 30.82], [6.74, 8.18, 30.8], [5.96, 6.27, 29.23], [7.93, 7.7, 28.73], [10.13, 6.73, 28.71], [8.15, 5.32, 28.14], [5.21, 11.06, 39.23], [3.68, 0.51, 39.23], [2.92, 12.01, 37.88], [4.83, 0.03, 37.17], [7.11, 12.5, 37.18], [5.21, 11.06, 36.46], [2.92, 12.02, 35.04], [5.98, 12.97, 35.04], [5.21, 11.06, 33.64], [7.12, 12.49, 32.93], [4.83, 0.03, 32.93], [7.5, 10.09, 32.22], [5.23, 11.05, 30.78], [3.75, 0.48, 30.78], [2.91, 12.01, 29.29], [4.8, 0.01, 28.67], [7.18, 12.5, 28.69], [5.36, 11.0, 28.01], [9.8, 9.14, 39.23], [8.27, 12.02, 39.23], [7.51, 10.09, 37.88], [9.42, 11.53, 37.17], [0.99, 10.58, 37.18], [9.8, 9.14, 36.46], [7.51, 10.11, 35.04], [10.57, 11.06, 35.04], [9.8, 9.14, 33.64], [1.0, 10.58, 32.93], [9.42, 11.53, 32.93], [1.39, 8.18, 32.23], [9.82, 9.14, 30.83], [8.21, 12.04, 30.8], [7.55, 10.08, 29.23], [9.54, 11.52, 28.86], [1.01, 10.61, 28.72], [9.86, 9.11, 28.16], [6.74, 1.47, 39.23], [5.21, 4.35, 39.23], [4.45, 2.42, 37.88], [6.36, 3.86, 37.17], [8.64, 2.91, 37.18], [6.74, 1.47, 36.46], [4.45, 2.44, 35.04], [7.51, 3.39, 35.04], [6.74, 1.47, 33.64], [8.65, 2.9, 32.93], [6.36, 3.86, 32.93], [9.04, 0.5, 32.22], [6.74, 1.47, 30.76], [5.23, 4.34, 30.84], [4.4, 2.42, 29.22], [6.35, 3.81, 28.77], [8.55, 2.9, 28.78], [6.68, 1.47, 27.98], [0.63, 12.97, 39.23], [9.8, 2.43, 39.23], [9.04, 0.51, 37.88], [0.24, 1.94, 37.17], [2.52, 0.99, 37.18], [0.62, 12.97, 36.46], [9.04, 0.52, 35.04], [1.39, 1.47, 35.04], [0.62, 12.97, 33.64], [2.53, 0.99, 32.93], [0.24, 1.95, 32.93], [2.91, 12.01, 32.21], [0.63, 12.97, 30.74], [9.78, 2.42, 30.82], [9.05, 0.52, 29.23], [0.27, 1.92, 28.79], [2.46, 0.97, 28.79], [0.6, 13.02, 27.8]], "relaxed_positions_A": [[4.01, 7.97, 6.85], [4.01, 10.86, 8.37], [1.34, 12.86, 8.23], [4.01, 2.94, 9.19], [1.34, 8.98, 9.64], [4.02, 6.25, 9.57], [1.33, 1.76, 11.15], [4.02, 12.29, 11.44], [1.34, 5.29, 11.59], [4.02, 8.24, 12.32], [1.34, 10.29, 12.78], [4.02, 2.68, 13.25], [1.34, 13.35, 14.24], [4.02, 5.74, 14.71], [1.34, 7.81, 15.2], [4.02, 10.78, 15.71], [1.34, 3.79, 16.05], [4.02, 0.83, 16.17], [1.34, 9.86, 17.89], [4.02, 6.9, 18.01], [1.34, 13.33, 18.35], [4.02, 2.88, 18.86], [1.34, 4.95, 19.35], [4.02, 10.76, 19.82], [1.34, 8.0, 20.81], [3.83, 0.32, 21.36], [1.14, 2.3, 21.83], [4.17, 5.55, 21.92], [0.99, 11.88, 22.55], [4.07, 8.94, 22.88], [1.88, 4.64, 23.99], [3.5, 1.65, 25.09], [1.27, 7.71, 25.05], [3.18, 11.04, 25.55], [0.63, -0.03, 25.61], [10.21, 3.88, 25.92], [9.36, 7.97, 6.85], [9.37, 10.86, 8.37], [6.69, 12.86, 8.23], [9.36, 2.94, 9.19], [6.69, 8.98, 9.64], [9.37, 6.25, 9.57], [6.69, 1.76, 11.15], [9.37, 12.29, 11.44], [6.69, 5.29, 11.59], [9.37, 8.24, 12.32], [6.69, 10.29, 12.78], [9.37, 2.68, 13.25], [6.69, 13.35, 14.24], [9.37, 5.74, 14.71], [6.69, 7.81, 15.2], [9.37, 10.78, 15.71], [6.69, 3.79, 16.05], [9.37, 0.83, 16.17], [6.69, 9.86, 17.89], [9.37, 6.9, 18.01], [6.69, 13.33, 18.35], [9.37, 2.88, 18.86], [6.69, 4.95, 19.35], [9.37, 10.76, 19.82], [6.69, 8.0, 20.81], [9.02, 0.32, 21.26], [6.49, 2.47, 21.65], [9.57, 5.49, 22.09], [6.28, 11.73, 22.74], [9.4, 8.99, 22.8], [7.27, 4.42, 24.2], [8.26, 1.2, 24.69], [7.06, 7.77, 25.04], [8.98, 11.03, 25.57], [5.99, 12.89, 26.69], [4.6, 5.19, 25.79], [2.16, 3.39, 39.25], [0.62, 6.27, 39.25], [10.57, 4.35, 37.89], [1.78, 5.79, 37.19], [4.06, 4.84, 37.2], [2.15, 3.39, 36.48], [10.57, 4.36, 35.06], [2.92, 5.31, 35.06], [2.15, 3.39, 33.66], [4.06, 4.83, 32.95], [1.77, 5.79, 32.95], [4.45, 2.43, 32.24], [2.14, 3.37, 30.84], [0.61, 6.3, 30.82], [10.53, 4.34, 29.33], [1.77, 5.78, 28.77], [3.97, 4.86, 28.9], [2.15, 3.39, 28.19], [3.69, 7.23, 39.25], [2.15, 10.11, 39.25], [1.39, 8.19, 37.89], [3.31, 9.62, 37.19], [5.59, 8.67, 37.2], [3.68, 7.23, 36.48], [1.39, 8.2, 35.06], [4.45, 9.15, 35.06], [3.68, 7.23, 33.66], [5.59, 8.67, 32.95], [3.3, 9.63, 32.95], [5.97, 6.28, 32.26], [3.68, 7.23, 30.84], [2.16, 10.09, 30.82], [1.41, 8.21, 29.19], [3.4, 9.66, 28.77], [5.59, 8.69, 28.73], [3.64, 7.27, 28.2], [8.28, 5.31, 39.25], [6.74, 8.19, 39.25], [5.98, 6.27, 37.89], [7.9, 7.71, 37.19], [10.17, 6.76, 37.2], [8.27, 5.31, 36.48], [5.98, 6.28, 35.06], [9.04, 7.23, 35.06], [8.27, 5.31, 33.66], [10.18, 6.75, 32.95], [7.89, 7.71, 32.95], [10.56, 4.37, 32.23], [8.26, 5.35, 30.82], [6.74, 8.18, 30.82], [5.96, 6.27, 29.24], [7.93, 7.7, 28.75], [10.13, 6.74, 28.75], [8.17, 5.32, 28.15], [5.22, 11.06, 39.25], [3.68, 0.52, 39.25], [2.92, 12.02, 37.89], [4.84, 0.04, 37.19], [7.12, 12.51, 37.2], [5.21, 11.07, 36.48], [2.92, 12.03, 35.06], [5.98, 12.98, 35.06], [5.21, 11.06, 33.66], [7.12, 12.5, 32.95], [4.83, 0.04, 32.95], [7.51, 10.1, 32.23], [5.22, 11.07, 30.79], [3.74, 0.49, 30.79], [2.92, 12.02, 29.29], [4.8, 0.01, 28.66], [7.19, 12.51, 28.68], [5.35, 11.02, 28.0], [9.81, 9.15, 39.25], [8.27, 12.03, 39.25], [7.51, 10.1, 37.89], [9.43, 11.54, 37.19], [1.0, 10.59, 37.2], [9.8, 9.15, 36.48], [7.51, 10.12, 35.06], [10.57, 11.07, 35.06], [9.8, 9.15, 33.66], [1.01, 10.58, 32.95], [9.42, 11.54, 32.95], [1.39, 8.19, 32.25], [9.82, 9.14, 30.83], [8.22, 12.05, 30.81], [7.55, 10.1, 29.26], [9.53, 11.54, 28.84], [1.01, 10.63, 28.75], [9.86, 9.13, 28.18], [6.75, 1.48, 39.25], [5.21, 4.36, 39.25], [4.45, 2.43, 37.89], [6.37, 3.87, 37.19], [8.64, 2.92, 37.2], [6.74, 1.48, 36.48], [4.45, 2.44, 35.06], [7.51, 3.39, 35.06], [6.74, 1.48, 33.66], [8.65, 2.91, 32.95], [6.36, 3.87, 32.95], [9.04, 0.51, 32.24], [6.74, 1.47, 30.77], [5.24, 4.34, 30.84], [4.42, 2.42, 29.24], [6.35, 3.81, 28.76], [8.55, 2.9, 28.8], [6.7, 1.47, 27.98], [0.63, 12.98, 39.25], [9.8, 2.44, 39.25], [9.04, 0.52, 37.89], [0.25, 1.95, 37.19], [2.53, 1.0, 37.2], [0.62, 12.98, 36.48], [9.04, 0.53, 35.06], [1.39, 1.48, 35.06], [0.62, 12.98, 33.66], [2.54, 1.0, 32.95], [0.24, 1.96, 32.95], [2.92, 12.02, 32.23], [0.63, 12.98, 30.77], [9.79, 2.43, 30.84], [9.06, 0.53, 29.26], [0.28, 1.93, 28.81], [2.47, 0.99, 28.77], [0.6, 13.04, 27.8]], "largest_force_eV_per_A": 0.025}, "notes_on_the_results": {"warnings": ["The interface has rearranged, moving an atom of Cs in Cs₂S by 3.6 Å. The work includes that, and another search could end elsewhere."]}, "run_times": ["structure search with the learned potential PET-MAD and D3 (198 atoms): 335 s on 16 vCPUs (AMD EPYC).", "r²SCAN+rVV10 potentials and edges of a bulk crystal in our DFT code (12 atoms): 11 s on 16 vCPUs (AMD EPYC).", "HSE06 band edges of a bulk crystal in our DFT code (12 atoms): 7 s on 16 vCPUs (AMD EPYC).", "r²SCAN+rVV10 relaxation of a slab in our DFT code, 5 runs (72 to 198 atoms): 81 to 2,555 s each on 16 vCPUs (AMD EPYC, Intel Xeon).", "r²SCAN+rVV10 single point of a slab in our DFT code, 2 runs (198 atoms): 538 to 673 s each on 60 vCPUs (AMD EPYC).", "r²SCAN+rVV10 single point of a slab in our DFT code, 3 runs (72 to 126 atoms): 106 to 805 s each on 16 vCPUs (AMD EPYC, Intel Xeon)."]}